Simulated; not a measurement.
{"material": "Cmcm YGe(010) on P-4m2 AlGaAs₂(100) [zincblende (110)]", "family": "metals on semiconductors and insulators", "design": {"substrate": "AlGaAs2", "film": "YGe", "fit": 1}, "method": "One abrupt interface between two stoichiometric slabs in vacuum, at 0 K, with the film strained to the substrate. Indices are on the axes of each space group's standard setting. Each crystal was relaxed beforehand in r²SCAN+rVV10 in VASP. The learned potential PET-MAD ranked its faces and endings, and with D3 chose the arrangement, and but for magnetic metals and some other magnets set the film's thinning and inner displacements and each slab's far face, which DFT holds as they are. r²SCAN+rVV10 in our DFT code (PAW, 480 eV, dipole correction) relaxed up to 6 Å on each side of the interface, and the same atoms of each slab alone, for up to three pairs of endings. The values are those of the pair with the highest work of separation less the cost of its two cuts, which is the potential's less what the bare slabs gain in DFT. Band edges are those of the unstrained bulk crystals in HSE06, plus any spin–orbit shift from r²SCAN in VASP, lined up by the atoms' potentials in each slab's middle, and followed to the interface along any field there.", "check_against_measurements": {"summary": "The barriers were compared with published measurements on 249 pairs, whatever face was measured and with a pair's two barriers related by its measured gap, and were 0.45 eV off for electrons and 0.53 for holes (root mean square), with the largest misses on wide gaps. Their differences between two substrates under one metal beat predicting none, though for electrons only narrowly without the gaps of over 5 eV, but those between two metals on one substrate didn't: they were 0.44 eV off against 0.38, though 70% of those measured at 0.2 eV or more had the right sign. The works were compared with those of 62 pairs, mostly from liquid drops on ceramics or glass and then raised by 28% (the median by which the solid metals' calculated surface energies exceed their liquids' measured surface tensions), and were 0.76 J/m² too high on average, most of all on nitrides, SiC and diamond, and their differences were worse than predicting none (1.04 against 0.54 J/m²). The dipole is unchecked. Where two metals' barriers were calculated to differ by 0.65 eV or more, the measured difference was typically a third of that, so a ranking of metals is the calculation's, and may not hold in real contacts. The 25 electron barriers that were calculated at 0.6 eV or less, with 1.5 eV or more for holes, were 0.5 eV too low on average. About a fifth of the library was added after this comparison: most of its magnets, ordered alloys and semimetals, every crystal of over 24 atoms, and those with Pr, Nd or a noble gas. Eleven electron barriers with those metals, seven of them Cr's, were then 0.77 eV off, or 0.43 without Cr on BN, which was 2.2 eV too low. Three more were stopped unfinished.", "properties": {"electron barrier": {"bar": "missed, with an error in a change of substrate of 0.63 eV, against a bar of 0.40 and 1.31 for predicting no change", "least_change_taken_as_resolved": "0.65 eV"}, "hole barrier": {"bar": "missed, with an error in a change of substrate of 0.80 eV, against a bar of 0.40 and 1.71 for predicting no change", "least_change_taken_as_resolved": "0.8 eV"}}, "failed": {"a barrier's change between two metals on one substrate": "an error of 0.44 eV, against a bar of 0.40 and 0.38 for predicting no change", "work of separation": "an error in a change of 1.04 J/m², against a bar of 0.45 and 0.54 for predicting no change"}}, "known_limit": "Against measurements of liquid metals on crystals with a gap, this method's works of separation did worse than predicting no change. They are those of ideal, clean faces, and can be many times the measured ones, above all on diamond, SiC and nitrides.", "warnings": ["Under this face, AlGaAs₂'s ordered cell has planes with unlike shares of Ga and Al, where a random alloy's are alike. So its bare levels and the values belong to this ordering and ending, and needn't be the alloy's.", "AlGaAs₂ is a small ordered cell, which stands for a crystal whose mixed atoms are usually disordered. Its gap and band edges may differ from a random one's by a few tenths of an eV.", "Nothing tests how far the two crystals would react in time, or whether this interface could be grown. Other faces, endings or oxygen contents can give very different values."], "substrate": {"formula": "AlGaAs2", "space_group": "P-4m2", "lattice_lengths_A": [3.996, 3.996, 5.672], "face": "(100)", "cells_in_the_ending": 1, "outer_planes_before_relaxing": "GaAs, AlAs at 2.0 Å", "on_the_relaxed_bare_face": "each element's outermost atom lies at a depth of 0.0 Å for As, 0.7 Å for Ga and 2.1 Å for Al", "hse06_gap_eV": 1.75, "r2scan_rvv10_gap_without_spin_orbit_coupling_eV": 1.46, "spin_orbit_coupling_included": true, "bare_ionisation_energy_eV": 5.52, "bare_electron_affinity_eV": 3.77}, "film": {"formula": "YGe", "space_group": "Cmcm", "lattice_lengths_A": [4.276, 10.685, 3.942], "face": "(010)", "cells_in_the_ending": 1, "outer_planes_before_relaxing": "Y, Ge at 0.6 Å, Ge at 2.4 Å, Y at 3.0 Å", "on_the_relaxed_bare_face": "each element's outermost atom lies at a depth of 0.0 Å for Y and 0.4 Å for Ge", "note": "The lattice lengths are the unstrained crystal's, and the bare levels the strained film's.", "bare_work_function_eV": 2.56}, "fit": "4 cells of YGe(010) on 3 of AlGaAs₂(100), with [001] along [010], in 68.0 Å² and 120 atoms; the film is strained by +1.4% and −0.5% in the plane and +0.0% along its normal", "values": {"electron_barrier_eV": 1.13, "hole_barrier_eV": 0.62, "work_of_separation_J_per_m2": 1.36, "shortest_distance_across_A": 2.72, "interface_dipole_eV": -2.34}, "standard_errors": {"work_of_separation_J_per_m2": 0.01, "electron_barrier_eV": 0.08, "hole_barrier_eV": 0.08, "interface_dipole_eV": 0.14}, "definitions": {"electron_barrier_eV": "The substrate's conduction edge less the Fermi level.", "hole_barrier_eV": "The Fermi level less the substrate's valence edge.", "work_of_separation_J_per_m2": "The energy to part the interface into two relaxed slabs, with the film still strained.", "shortest_distance_across_A": "The shortest distance between an atom of the substrate and one of the film.", "interface_dipole_eV": "How far joining raises the film's levels against the substrate's, from where a common vacuum level puts them.", "standard_errors": "Rough allowances for tied endings, a field in a slab, charge in r²SCAN's bands or a semimetal's gap on the k-mesh. They aren't statistical, and leave out the method's own error."}, "search": ["the learned potential PET-MAD, with D3's dispersion, relaxed 32 placings of 4 pairs of endings, and has a work of separation of 1.45 J/m² for this one", "AlGaAs₂ ends, before relaxing and in one cell of its face, in GaAs, AlAs at 2.0 Å", "YGe ends, before relaxing and in one cell of its face, in Y, Ge at 0.6 Å, Ge at 2.4 Å, Y at 3.0 Å", "AlGaAs₂'s indices are on its ordered cell's axes, and its (100) is the (110) face of its parent zincblende"], "other_endings": ["in the same DFT with AlGaAs₂ ending in AlAs, GaAs at 2.0 Å, which ranks 0.02 J/m² behind: electron barrier 0.96 eV, hole barrier 0.79 eV, dipole −2.06 eV and work of separation 1.34 J/m², with a bare ionisation energy of 5.41 eV for AlGaAs₂ and Y–As nearest across (its joined cell's furthest atom, of As, moved 0.49 Å)", "in the same DFT with AlGaAs₂ ending in AlAs, GaAs at 2.0 Å and YGe ending in Ge, Y at 0.6 Å, Y at 3.0 Å, which ranks 0.10 J/m² behind: electron barrier 1.03 eV, hole barrier 0.72 eV, dipole −0.30 eV and work of separation 1.29 J/m², with a bare ionisation energy of 5.41 eV for AlGaAs₂, a bare work function of 4.39 eV for YGe and Ge–Al nearest across (its joined cell's furthest atom, of Al, moved 0.48 Å)", "another pair of endings ties with the first, in this ranking or in the potential's alone, so its values could have come first"], "bonding": "shortest distance across 2.72 Å (Y–As, the film's atom first); contacts within 1.17 times their covalent radii and 0.7 Å of both atoms' shortest: Y–As 7.4 per nm² at 2.72–3.34 Å, Y–Ga 5.9 per nm² at 3.06–3.10 Å", "structure": {"cell_A": [[3.996, 0.0, 0.0], [0.0, 17.016, 0.0], [0.0, 0.0, 51.84]], "symbols": "Al As Ga As Al As Ga As Al As Ga As Al As Ga As Al As Ga As Al As Ga As Al As Ga As Al As Ga As Al As Ga As Al As Ga As Al As Ga As Al As Ga As Al As Ga As Al As Ga As Al As Ga As Al As Ga As Al As Ga As Al As Ga As Y Ge Ge Y Y Ge Ge Y Y Ge Ge Y Y Ge Ge Y Y Ge Ge Y Y Ge Ge Y Y Ge Ge Y Y Ge Ge Y Y Ge Ge Y Y Ge Ge Y Y Ge Ge Y Y Ge Ge Y", "substrate_atoms": 72, "positions_from_the_learned_potential_A": [[1.99, 2.43, 7.45], [3.99, 1.24, 6.79], [4.0, 0.02, 8.94], [2.0, 4.26, 9.03], [2.0, 2.83, 11.03], [3.99, 1.4, 11.01], [0.0, 0.0, 13.02], [2.0, 4.25, 13.02], [2.0, 2.84, 15.02], [0.0, 1.42, 15.02], [0.0, 0.0, 17.01], [2.0, 4.25, 17.01], [2.0, 2.84, 19.01], [0.0, 1.42, 19.01], [0.0, 0.0, 21.01], [2.0, 4.25, 21.01], [2.0, 2.84, 23.01], [0.0, 1.42, 23.01], [0.0, 17.0, 24.99], [2.0, 4.25, 25.03], [2.0, 2.67, 26.92], [3.99, 1.26, 27.07], [0.0, 16.74, 29.09], [1.98, 4.11, 28.87], [1.99, 8.1, 7.45], [3.99, 6.91, 6.79], [4.0, 5.69, 8.94], [2.0, 9.93, 9.03], [2.0, 8.5, 11.03], [3.99, 7.08, 11.01], [0.0, 5.67, 13.02], [2.0, 9.92, 13.02], [2.0, 8.51, 15.02], [0.0, 7.09, 15.02], [0.0, 5.67, 17.01], [2.0, 9.92, 17.01], [2.0, 8.51, 19.01], [0.0, 7.09, 19.01], [0.0, 5.67, 21.01], [2.0, 9.92, 21.01], [2.0, 8.51, 23.01], [0.0, 7.09, 23.01], [0.0, 5.71, 25.08], [2.0, 9.9, 25.01], [2.0, 8.67, 27.13], [3.99, 7.21, 27.14], [3.98, 5.57, 29.0], [2.0, 10.14, 29.11], [1.99, 13.77, 7.45], [3.99, 12.58, 6.79], [4.0, 11.37, 8.94], [2.0, 15.6, 9.03], [2.0, 14.17, 11.03], [3.99, 12.75, 11.01], [0.0, 11.34, 13.02], [2.0, 15.59, 13.02], [2.0, 14.18, 15.02], [0.0, 12.76, 15.02], [0.0, 11.34, 17.01], [2.0, 15.59, 17.01], [2.0, 14.18, 19.01], [0.0, 12.76, 19.01], [0.0, 11.34, 21.01], [2.0, 15.59, 21.01], [2.0, 14.18, 23.01], [0.0, 12.76, 23.01], [0.0, 11.32, 24.97], [2.0, 15.61, 24.97], [2.0, 14.15, 26.91], [4.0, 12.77, 26.88], [0.01, 11.68, 29.07], [2.0, 15.16, 29.12], [3.99, 12.8, 45.05], [2.0, 10.67, 44.62], [0.0, 10.67, 42.76], [2.0, 12.8, 42.18], [0.01, 10.67, 39.8], [2.01, 8.54, 39.22], [0.01, 12.8, 37.41], [2.01, 10.67, 36.84], [0.01, 8.52, 34.45], [2.0, 10.66, 33.88], [0.0, 10.66, 32.17], [2.0, 12.79, 31.13], [3.99, 8.55, 45.05], [2.0, 6.42, 44.62], [0.0, 6.42, 42.76], [2.0, 8.54, 42.18], [0.01, 6.42, 39.8], [2.01, 4.29, 39.22], [0.01, 8.54, 37.41], [2.01, 6.42, 36.84], [0.01, 4.33, 34.48], [2.01, 6.43, 33.9], [0.0, 6.42, 31.96], [2.0, 8.55, 31.43], [3.99, 4.29, 45.05], [2.0, 2.17, 44.62], [0.0, 2.16, 42.76], [2.0, 4.29, 42.18], [0.01, 2.16, 39.8], [2.01, 0.03, 39.22], [0.01, 4.29, 37.41], [2.01, 2.16, 36.84], [0.01, 0.02, 34.45], [2.0, 2.16, 33.91], [0.0, 2.16, 32.19], [2.01, 4.28, 31.57], [3.99, 0.04, 45.05], [2.0, 14.93, 44.62], [0.0, 14.92, 42.76], [2.0, 0.04, 42.18], [0.01, 14.92, 39.8], [2.01, 12.8, 39.22], [0.01, 0.03, 37.41], [2.01, 14.92, 36.84], [0.01, 12.79, 34.41], [2.0, 14.92, 33.85], [0.0, 14.9, 32.15], [2.0, 0.03, 31.33]], "relaxed_positions_A": [[1.99, 2.43, 7.45], [3.99, 1.24, 6.79], [4.0, 0.02, 8.94], [2.0, 4.26, 9.03], [2.0, 2.83, 11.03], [3.99, 1.4, 11.01], [0.0, 0.0, 13.02], [2.0, 4.25, 13.02], [2.0, 2.84, 15.02], [0.0, 1.42, 15.02], [0.0, 0.0, 17.01], [2.0, 4.25, 17.01], [2.0, 2.84, 19.01], [0.0, 1.42, 19.01], [0.0, 0.0, 21.01], [2.0, 4.25, 21.01], [2.0, 2.84, 23.01], [0.0, 1.42, 23.01], [0.0, 17.02, 25.0], [2.0, 4.24, 25.04], [2.0, 2.67, 26.95], [4.0, 1.25, 27.13], [0.0, 16.64, 29.1], [2.0, 4.16, 28.9], [1.99, 8.1, 7.45], [3.99, 6.91, 6.79], [4.0, 5.69, 8.94], [2.0, 9.93, 9.03], [2.0, 8.5, 11.03], [3.99, 7.08, 11.01], [0.0, 5.67, 13.02], [2.0, 9.92, 13.02], [2.0, 8.51, 15.02], [0.0, 7.09, 15.02], [0.0, 5.67, 17.01], [2.0, 9.92, 17.01], [2.0, 8.51, 19.01], [0.0, 7.09, 19.01], [0.0, 5.67, 21.01], [2.0, 9.92, 21.01], [2.0, 8.51, 23.01], [0.0, 7.09, 23.01], [0.0, 5.7, 25.07], [2.0, 9.91, 25.0], [2.0, 8.69, 27.12], [4.0, 7.23, 27.1], [4.0, 5.59, 28.91], [2.0, 10.14, 29.12], [1.99, 13.77, 7.45], [3.99, 12.58, 6.79], [4.0, 11.37, 8.94], [2.0, 15.6, 9.03], [2.0, 14.17, 11.03], [3.99, 12.75, 11.01], [0.0, 11.34, 13.02], [2.0, 15.59, 13.02], [2.0, 14.18, 15.02], [0.0, 12.76, 15.02], [0.0, 11.34, 17.01], [2.0, 15.59, 17.01], [2.0, 14.18, 19.01], [0.0, 12.76, 19.01], [0.0, 11.34, 21.01], [2.0, 15.59, 21.01], [2.0, 14.18, 23.01], [0.0, 12.76, 23.01], [0.0, 11.31, 24.96], [2.0, 15.63, 24.97], [2.0, 14.15, 26.89], [4.0, 12.76, 26.86], [0.0, 11.68, 29.06], [2.0, 15.12, 29.12], [3.99, 12.8, 45.1], [1.99, 10.67, 44.67], [-0.0, 10.67, 42.81], [2.0, 12.8, 42.23], [0.0, 10.67, 39.85], [2.0, 8.54, 39.27], [0.0, 12.8, 37.46], [2.0, 10.67, 36.89], [0.0, 8.53, 34.52], [2.0, 10.66, 33.92], [0.0, 10.69, 32.22], [2.0, 12.8, 31.15], [3.99, 8.55, 45.1], [1.99, 6.42, 44.67], [-0.0, 6.42, 42.81], [2.0, 8.54, 42.23], [0.0, 6.42, 39.85], [2.0, 4.29, 39.27], [0.0, 8.54, 37.46], [2.0, 6.42, 36.89], [0.0, 4.33, 34.53], [2.0, 6.44, 33.93], [0.0, 6.44, 32.04], [2.0, 8.59, 31.48], [3.99, 4.29, 45.1], [1.99, 2.17, 44.67], [-0.0, 2.16, 42.81], [2.0, 4.29, 42.23], [0.0, 2.16, 39.85], [2.0, 0.04, 39.27], [0.0, 4.29, 37.46], [2.0, 2.16, 36.89], [0.0, 0.03, 34.52], [2.0, 2.16, 33.92], [0.0, 2.18, 32.18], [2.0, 4.3, 31.61], [3.99, 0.04, 45.1], [1.99, 14.93, 44.67], [-0.0, 14.93, 42.81], [2.0, 0.04, 42.23], [0.0, 14.92, 39.85], [2.0, 12.8, 39.27], [0.0, 0.04, 37.46], [2.0, 14.92, 36.89], [0.0, 12.8, 34.5], [2.0, 14.92, 33.88], [0.0, 14.91, 32.21], [2.0, 0.04, 31.38]], "largest_force_eV_per_A": 0.019}, "run_times": ["structure search with the learned potential PET-MAD and D3 (120 atoms): 186 s on 16 vCPUs (AMD EPYC).", "r²SCAN+rVV10 potentials and edges of a bulk crystal in our DFT code (4 atoms): 7 s on 16 vCPUs (Intel Xeon).", "HSE06 band edges of a bulk crystal in our DFT code (4 atoms): 9 s on 16 vCPUs (AMD EPYC).", "r²SCAN+rVV10 relaxation of a slab in our DFT code, 6 runs (48 to 120 atoms): 69 to 808 s each on 16 vCPUs (Intel Xeon).", "r²SCAN+rVV10 single point of a slab in our DFT code, 6 runs (48 to 120 atoms): 55 to 604 s each on 16 vCPUs (Intel Xeon).", "r²SCAN+rVV10 relaxation of a slab in our DFT code (48 atoms): 274 s on 16 vCPUs (Intel Xeon).", "r²SCAN+rVV10 single point of a slab in our DFT code (48 atoms): 334 s on 16 vCPUs (Intel Xeon)."]}